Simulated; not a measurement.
{"formula": "ScGaS3", "space_group": "Pnma", "property": "lattice thermal conductivity", "of": {"temperature_K": 300}, "method": {"name": "the phonons' Boltzmann equation with three-phonon, four-phonon and isotope scattering, and wave-like tunnelling between branches, on forces from r²SCAN", "program": "The DFT code, phono3py 4.13 and FourPhonon 1.3, with our own scripts for the force constants", "known_error": "In our test of r²SCAN near 300 K on 44 crystals that are bonded in three dimensions, it lay typically 13% above single crystals' measured values and 50% above polycrystals', and one in ten was off by a factor of 2."}, "notes": ["The crystal is taken as perfectly ordered, and any mixing of its elements on one kind of site, as in a solid solution, would usually lower the conductivity, and greatly if their masses differ widely.", "The conductivity is a mean over directions, for the perfect lattice as it is at 0 K, whether or not that survives to this temperature.", "The force constants were fitted to the forces in 70 randomly displaced supercells, with Born charges found by perturbation theory with r²SCAN.", "The strongest bonds set the cubic forces' share, which says little of a loosely held atom.", "The carriers' medians are weighted by the heat that each mode carries, and that of the free path needn't be the product of the other two. These medians follow whichever modes still carry the heat, so more scattering can raise them.", "The carriers' speed along a direction is only its part that way, and the figures that name no direction are of the mean.", "Branches are counted from the lowest at each wavevector.", "The phonons' mesh has 325 wavevectors, and a listed mode's share of the heat is that of all its equivalent wavevectors together. The modes nearest Γ also stand for the longer waves that the mesh misses, so their shares, and those of the lowest frequencies, depend on the mesh.", "Tunnelling between branches is in the conductivity, and is left out of the shares of the heat and of the medians.", "An element's sites are numbered in the order in which the structure lists them.", "Wavevectors q are in the reciprocal axes of the conventional cell.", "The remaining notes are on the crystal's structure and ground state.", "The gap in r²SCAN is typically 20 to 30% too narrow, by our tests."], "structure": {"cell": {"a": 10.079, "b": 3.709, "c": 12.347}, "sites": [["Sc", "4c", 0.103, 0.25, 0.1149], ["Ga", "4c", 0.2689, 0.25, 0.7997], ["S", "4c", 0.0817, 0.25, 0.9017], ["S", "4c", 0.0995, 0.25, 0.3269], ["S", "4c", 0.2278, 0.25, 0.6181]], "relaxed_in": "r²SCAN", "starting_structure": "a guess, made by putting other elements into another crystal's structure, and relaxing or resizing it with learned potentials"}, "values": {"conductivity_W_per_m_K": 9.5, "conductivity_by_axis_W_per_m_K": {"a": 5.3, "b": 17, "c": 6.2}, "isotopically_pure_conductivity_W_per_m_K": 9.6, "conductivity_in_100_nm_grains_W_per_m_K": 4.8, "conductivity_by_axis_within_one_100_nm_grain_W_per_m_K": {"a": 2.1, "b": 9.7, "c": 2.6}, "frequency_below_which_heat_is_carried_in_100_nm_grains_cm-1": {"50%": 66, "90%": 148}, "percent_of_heat_by_the_lowest_three_branches_in_100_nm_grains": 40, "lattice_thermal_diffusivity_mm2_per_s": 6.0, "isochoric_heat_capacity_MJ_per_m3_K": 1.6, "heat_carriers": {"median_free_path_nm": 96, "median_speed_km_per_s": 2.5, "median_lifetime_ps": 37, "percent_of_heat_capacity_that_carries_half_the_heat": 1.0}, "heat_carriers_along_the_best_direction": {"median_speed_km_per_s": 2.2, "median_lifetime_ps": 25, "percent_of_heat_capacity_that_carries_half_the_heat": 1.4}, "heat_carriers_along_the_worst_direction": {"median_speed_km_per_s": 2.0, "median_lifetime_ps": 67, "percent_of_heat_capacity_that_carries_half_the_heat": 0.18}, "frequency_below_which_heat_is_carried_cm-1": {"50%": 47, "90%": 112}, "percent_of_heat_by_frequency_cm-1": {"0 to 20": 13, "20 to 40": 24, "40 to 60": 30, "60 to 80": 13, "80 to 100": 8, "100 to 120": 2, "120 to 140": 3, "140 to 160": 3, "over 160": 4}, "percent_of_heat_by_branch": {"1": 25, "2": 19, "3": 10, "4": 17, "5": 6, "6": 3, "7 to 60": 21}, "modes_that_carry_the_most_heat": [{"branch": 4, "at": "q = (0, 1/13, 1/5)", "equivalent_wavevectors": 4, "frequency_cm-1": 45, "speed_km_per_s": 5.3, "lifetime_ps": 67, "percent_of_heat": 3.6}, {"branch": 1, "at": "q = (0, 0, 1/5)", "equivalent_wavevectors": 2, "frequency_cm-1": 13, "speed_km_per_s": 2.4, "lifetime_ps": 640, "percent_of_heat": 3.2}, {"branch": 4, "at": "q = (0, 1/13, 0)", "equivalent_wavevectors": 2, "frequency_cm-1": 42, "speed_km_per_s": 5.7, "lifetime_ps": 79, "percent_of_heat": 3.2}, {"branch": 4, "at": "q = (1/5, 1/13, 1/5)", "equivalent_wavevectors": 8, "frequency_cm-1": 50, "speed_km_per_s": 4.3, "lifetime_ps": 37, "percent_of_heat": 2.3}, {"branch": 2, "at": "q = (1/5, 0, 0)", "equivalent_wavevectors": 2, "frequency_cm-1": 19, "speed_km_per_s": 2.8, "lifetime_ps": 230, "percent_of_heat": 2.2}, {"branch": 4, "at": "q = (1/5, 1/13, 0)", "equivalent_wavevectors": 4, "frequency_cm-1": 47, "speed_km_per_s": 5.1, "lifetime_ps": 42, "percent_of_heat": 2.2}, {"branch": 1, "at": "q = (0, 1/13, 0)", "equivalent_wavevectors": 2, "frequency_cm-1": 17, "speed_km_per_s": 2.7, "lifetime_ps": 240, "percent_of_heat": 2.1}, {"branch": 1, "at": "q = (1/5, 1/13, 1/5)", "equivalent_wavevectors": 8, "frequency_cm-1": 23, "speed_km_per_s": 2.4, "lifetime_ps": 100, "percent_of_heat": 2.0}], "heat_capacity_weighted_anharmonic_linewidth_percent_of_frequency": 1.2, "cubic_forces_at_classical_thermal_displacements_percent_of_harmonic": 18, "four_phonon_percent_of_heat_carrying_phonons_scattering": 6, "tunnelling_percent_of_conductivity": 2}, "ground_state": {"method": "r²SCAN", "program": "dft", "energy_above_hull_meV_per_atom": 3, "magnetic_order": "none"}, "notes_on_the_results": {"notes": ["The conductivity would be 7% higher without four-phonon scattering, and 3% lower in the relaxation-time approximation.", "Our own correction for the longest sound waves, which phono3py's mesh samples poorly, gives 14% of the conductivity.", "The grains' walls are taken to scatter every phonon. The conductivity in grains includes 0.16 W/(m K) of tunnelling, which was calculated again with the walls' scattering added to the modes' widths. The values by axis within one grain include tunnelling.", "By the fitted force constants, the lowest optical mode at Γ is 31 cm⁻¹, with 44% of its kinetic energy on Ga, 41% on S (18% on S2 and 17% on S3) and 15% on Sc; and the lowest mode of the waves that double the cell, at q = (0, 0, 1/2), is 32 cm⁻¹, moving the atoms mostly along b, with 44% of its kinetic energy on S (16% on S2 and 15% on S3), 35% on Ga and 21% on Sc. Under 40 cm⁻¹ the fit can be off by tens of cm⁻¹, and can hide a weak instability. A mode can be low because its atoms are heavy, so these shares needn't show which atom is held most loosely.", "A separate calculation of its harmonic spectrum, by frozen waves, found no imaginary mode at its own wavevectors."]}, "run_times": {"this_property": ["Drawing of randomly displaced supercells: 1 s on 4 vCPUs (AMD EPYC).", "r²SCAN single point, 74 runs: from 9 s (60 atoms, 2×2×2 k-mesh) to 44 s (100 atoms, 2×2×2 k-mesh) on 16 vCPUs (AMD EPYC), summing to 28 min.", "r²SCAN DFPT permittivity and Born charges with their ground state (20 atoms, 40 k-points, further k-points of its own for the field's response): 42 s on 16 vCPUs (AMD EPYC).", "phono3py and FourPhonon, phonon Boltzmann transport with three-phonon scattering and randomly sampled four-phonon processes, after a fit of force constants to given forces (20 atoms, 325 three-phonon q-points): 2.8 min on 16 vCPUs (AMD EPYC).", "Together these used 8.4 vCPU-hours."]}}